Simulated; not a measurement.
{"series": "Thermal ALD on Ir(100) with Si2H6", "what_changes": "the metal's precursor", "about": "These values are gathered from the members' own records, and the series may have further members that aren't given here. A pair of members is compared in the methods that have both. The methods disagree on it if two put it in opposite orders, each by more than any stated margin, and it's otherwise too close to tell if one is within that margin. Signs are counted likewise. A percentage is null where the mean size is within the margin. Agreement between methods doesn't show that they're right.", "quantities": [{"quantity": "the lowest temperature at which one dose of the precursor by itself leaves a C atom a nm² in broken ligands, in K", "methods_and_checks": ["Our own mean-field simulations of thermal ALD on one face of the film, every 25 °C from 50 to 650 °C, with rate constants from plane-wave DFT: rev-vdW-DF2's structures and vibrations, and each functional's single points. Doses are 10 Pa of the precursor for 2 s and 100 Pa of each co-reactant for 10 s. optB88-vdW is close kin to rev-vdW-DF2, and RPBE has no dispersion, which can give a molecule a false barrier to landing. The model has only the film's own surface and buries free carbon only where a quantity says so, so it can miss the decomposition that ends a real window. It assumes that by-products never return, so that an uphill cycle can run, that a dose of Si or B limits itself, and that just one layer of a compound film can react in a cycle, and mixes freely. It also assumes that H and a co-reactant's own species don't crowd the precursor's, though in DFT's layers they do. Many windows rest on that, so a note gives rev-vdW-DF2's value with shared crowding where it differs. Each cycle has its own list of steps, whose choice can change a carbon-bearing precursor's growth hundreds of times, and decide whether there is any. A full layer can jam, since a step's products need their whole size in it, which can give a false lack of growth. Growth can be very sensitive to those sizes: making one residue 7% smaller cut one cycle's a hundredfold, and giving fragments that differ only in H their own sizes, in place of one, moved some onsets by over 200 K, in several functionals alike. Growth counts as the film's where it's near its composition, the precursor doesn't go on depositing with its residues, and no one foreign solid stays favoured, with over one atom a nm² of its foreign elements on the face, through all the doses (in unlimited growth, the precursor's) of the last cycle, or of most of the last ones where they swing. One usually is after some dose, so a real film may be impure. Growth doesn't count as self-limited where a longer dose of the precursor, or of a co-reactant with Al or Zn, was found to raise the deposit steeply, to several layers. All four functionals put every checked deposition from a halide, a carbonyl or RuO4 too far uphill, by about half of its enthalpy's mean size, so a lack of growth, or etching, may be false even where they agree. This model missed our pass mark against published processes (70% of each outcome right, and temperatures within 50 K, better than guessing their median and 75% in order). So did an earlier version, whose cases guided its changes. It ran at its own doses, on flat faces, and is fitted to no case, but wasn't built blind to any. Growth counted, self-limited or not, at any temperature that the paper tried, unless one foreign solid stayed favoured. The figures are rev-vdW-DF2's. Its new cases are too few for a pass. Of 6 processes that grew the metal, it grew it in 3, but all of those are just old cases with one more dose. In 6 that grew an oxide or a nitride, it grew no metal, but nothing else either. For 7 precursors, its temperatures of decomposition were a mean 219 K from the published ones (42% of the absolute temperature; +162 K with its sign), or 120 K (23%; +40 K) if their carbon can become graphite, against 85 K for guessing their median. Many of the published ones are only upper bounds, and one is disputed. On the old cases, which are no test of the changes, it grew the metal in 19 of the 24 that did (RPBE in 4, and rev-vdW-DF2 in 2 if every adsorbate crowds every other), and wrongly in 3 of the 11 that didn't. It was off by 78 K (16%; +58 K) in 18 lowest reported temperatures of growth, against 47 K for guessing, and by 267 K (50%; +255 K) in 8 of decomposition, or 126 K (24%; +37 K) with graphite, against 86 K. Temperatures outside 50 to 650 °C count as those ends, and without graphite 9 of the 15 precursors didn't decompose below 650 °C. Most of the processes that grew the metal burn the ligands of Ru, Rh or Ir, and none confirms the model's growth from a chloride, or of a silicide or an aluminide. The model also missed our pass mark on published processes for Co, Cu, Ni, Pt, W and four nitrides, with no silicide or aluminide among them. They were listed beforehand, but the model was then changed after runs on closely related cycles, and a few weren't calculated. In rev-vdW-DF2 it grew the metal in 13 of 15 that did (7 if every adsorbate crowds every other, and 4 in RPBE), though two of those were only a Cu precursor's own decomposition. The count stayed at 13 until more of nitrogen's steps were added, which made it 14, but that came after these results had been seen, so the gain is no test. It grew the metal in just 2 of 12 more that had been set aside as poorer tests. It grew a conducting nitride in 2 of 10 that did, and only from 450 °C. Of 28 that gave an oxide, another nitride or nothing, it wrongly grew the conductor in 11 (4 with that crowding), and nothing in 14. With O₂ or O₃ as the only co-reactant, all 12 processes of Co, Cu, Ni and W really gave oxides, but it gave the metal in 7. It was off by a mean 122 K (23% of the absolute temperature; +89 K with its sign) in 11 lowest reported temperatures of growth, most of all on the nitrides, against 79 K for guessing their median. In 11 temperatures of decomposition, many only bounds and none on Cu or Ni, it was off by 264 K (51%; +264 K), or 135 K (26%; +84 K) with graphite, against 66 K. Those figures count as 650 °C the 2 that didn't grow below that, and the 7 that didn't decompose (1 with graphite)."], "members": [{"member": "Ir(C2H4)2(acac)", "note": "Perhaps lower in rev-vdW-DF2, r²SCAN+rVV10, optB88-vdW and RPBE. As the precursor lands, a ligand already lets go of much of its hold on the metal, so its binding includes that, and its first barriers aren't those of the whole molecule. Whether a search finds such a form is partly chance, and can make similar precursors' binding differ by over 2 eV. The precursor's carbon has no sink in the model's main runs, so any that stays shuts the face, and limits the growth by assumption. A lack of deposition by the precursor alone, or a window's upper end, is therefore no sign that it's stable. In the other limit, if its carbon can also become graphite with no barrier, which may be too easy, the precursor alone first goes on depositing at 175 °C in rev-vdW-DF2. Only bare C atoms and chains become graphite, so any other fragments can jam the face, and delay that by over 100 K.", "rev-vdW-DF2": 323.0, "r²SCAN+rVV10": 323.0, "optB88-vdW": 323.0, "RPBE": 323.0}, {"member": "Ir(acac)(CO)2", "note": "Perhaps lower in rev-vdW-DF2, r²SCAN+rVV10, optB88-vdW and RPBE. The precursor's carbon has no sink in the model's main runs, so any that stays shuts the face, and limits the growth by assumption. A lack of deposition by the precursor alone, or a window's upper end, is therefore no sign that it's stable. In the other limit, if its carbon can also become graphite with no barrier, which may be too easy, the precursor alone first goes on depositing at 175 °C in rev-vdW-DF2. Only bare C atoms and chains become graphite, so any other fragments can jam the face, and delay that by over 100 K.", "rev-vdW-DF2": 323.0, "r²SCAN+rVV10": 323.0, "optB88-vdW": 323.0, "RPBE": 323.0}, {"member": "Ir(acac)3", "note": "None up to 923 K in RPBE. Perhaps lower in rev-vdW-DF2, r²SCAN+rVV10 and optB88-vdW. The precursor's carbon has no sink in the model's main runs, so any that stays shuts the face, and limits the growth by assumption. A lack of deposition by the precursor alone, or a window's upper end, is therefore no sign that it's stable. In the other limit, if its carbon can also become graphite with no barrier, which may be too easy, the precursor alone first goes on depositing at 250 °C in rev-vdW-DF2. Only bare C atoms and chains become graphite, so any other fragments can jam the face, and delay that by over 100 K. Near or below the simulated amounts of C*, DFT's layers rebuild the face or react, so their saturation is unsure, and a real face may go on reacting.", "rev-vdW-DF2": 323.0, "r²SCAN+rVV10": 323.0, "optB88-vdW": 323.0}, {"member": "Ir(hfac)(CO)2", "note": "Perhaps lower in rev-vdW-DF2, r²SCAN+rVV10, optB88-vdW and RPBE. The precursor's carbon has no sink in the model's main runs, so any that stays shuts the face, and limits the growth by assumption. A lack of deposition by the precursor alone, or a window's upper end, is therefore no sign that it's stable. In the other limit, if its carbon can also become graphite with no barrier, which may be too easy, the precursor alone still stops up to 650 °C in rev-vdW-DF2. Other residues, or fragments that don't reach bare C, can still shut the face, so that is no sign of stability either.", "rev-vdW-DF2": 323.0, "r²SCAN+rVV10": 323.0, "optB88-vdW": 323.0, "RPBE": 323.0}], "agreement": {"margin": 25.0, "all methods but RPBE": {"on_each_member's_sign": {"agree": 4, "disagree": 0}, "on_each_pair's_order": {"agree": 0, "disagree": 0, "too_close_to_tell": 6}}, "all methods": {"on_each_member's_sign": {"agree": 4, "disagree": 0}, "on_each_pair's_order": {"agree": 0, "disagree": 0, "too_close_to_tell": 6}}, "r²SCAN+rVV10 against rev-vdW-DF2": {"on_each_member's_sign": {"agree": 4, "disagree": 0}, "on_each_pair's_order": {"agree": 0, "disagree": 0, "too_close_to_tell": 6}, "mean_difference": 0.0, "mean_absolute_difference_as_percent_of_the_mean_size": 0.0, "mean_absolute_difference_in_changes_between_members_as_percent_of_their_mean_size": null}, "optB88-vdW against rev-vdW-DF2": {"on_each_member's_sign": {"agree": 4, "disagree": 0}, "on_each_pair's_order": {"agree": 0, "disagree": 0, "too_close_to_tell": 6}, "mean_difference": 0.0, "mean_absolute_difference_as_percent_of_the_mean_size": 0.0, "mean_absolute_difference_in_changes_between_members_as_percent_of_their_mean_size": null}, "RPBE against rev-vdW-DF2": {"on_each_member's_sign": {"agree": 3, "disagree": 0}, "on_each_pair's_order": {"agree": 0, "disagree": 0, "too_close_to_tell": 3}, "mean_difference": 0.0, "mean_absolute_difference_as_percent_of_the_mean_size": 0.0, "mean_absolute_difference_in_changes_between_members_as_percent_of_their_mean_size": null}}}, {"quantity": "the lowest temperature at which the precursor by itself goes on depositing if its carbon can also become graphite with no barrier, in K", "methods_and_checks": ["Our own mean-field simulations of thermal ALD on one face of the film, every 25 °C from 50 to 650 °C, with rate constants from plane-wave DFT: rev-vdW-DF2's structures and vibrations, and each functional's single points. Doses are 10 Pa of the precursor for 2 s and 100 Pa of each co-reactant for 10 s. optB88-vdW is close kin to rev-vdW-DF2, and RPBE has no dispersion, which can give a molecule a false barrier to landing. The model has only the film's own surface and buries free carbon only where a quantity says so, so it can miss the decomposition that ends a real window. It assumes that by-products never return, so that an uphill cycle can run, that a dose of Si or B limits itself, and that just one layer of a compound film can react in a cycle, and mixes freely. It also assumes that H and a co-reactant's own species don't crowd the precursor's, though in DFT's layers they do. Many windows rest on that, so a note gives rev-vdW-DF2's value with shared crowding where it differs. Each cycle has its own list of steps, whose choice can change a carbon-bearing precursor's growth hundreds of times, and decide whether there is any. A full layer can jam, since a step's products need their whole size in it, which can give a false lack of growth. Growth can be very sensitive to those sizes: making one residue 7% smaller cut one cycle's a hundredfold, and giving fragments that differ only in H their own sizes, in place of one, moved some onsets by over 200 K, in several functionals alike. Growth counts as the film's where it's near its composition, the precursor doesn't go on depositing with its residues, and no one foreign solid stays favoured, with over one atom a nm² of its foreign elements on the face, through all the doses (in unlimited growth, the precursor's) of the last cycle, or of most of the last ones where they swing. One usually is after some dose, so a real film may be impure. Growth doesn't count as self-limited where a longer dose of the precursor, or of a co-reactant with Al or Zn, was found to raise the deposit steeply, to several layers. All four functionals put every checked deposition from a halide, a carbonyl or RuO4 too far uphill, by about half of its enthalpy's mean size, so a lack of growth, or etching, may be false even where they agree. This model missed our pass mark against published processes (70% of each outcome right, and temperatures within 50 K, better than guessing their median and 75% in order). So did an earlier version, whose cases guided its changes. It ran at its own doses, on flat faces, and is fitted to no case, but wasn't built blind to any. Growth counted, self-limited or not, at any temperature that the paper tried, unless one foreign solid stayed favoured. The figures are rev-vdW-DF2's. Its new cases are too few for a pass. Of 6 processes that grew the metal, it grew it in 3, but all of those are just old cases with one more dose. In 6 that grew an oxide or a nitride, it grew no metal, but nothing else either. For 7 precursors, its temperatures of decomposition were a mean 219 K from the published ones (42% of the absolute temperature; +162 K with its sign), or 120 K (23%; +40 K) if their carbon can become graphite, against 85 K for guessing their median. Many of the published ones are only upper bounds, and one is disputed. On the old cases, which are no test of the changes, it grew the metal in 19 of the 24 that did (RPBE in 4, and rev-vdW-DF2 in 2 if every adsorbate crowds every other), and wrongly in 3 of the 11 that didn't. It was off by 78 K (16%; +58 K) in 18 lowest reported temperatures of growth, against 47 K for guessing, and by 267 K (50%; +255 K) in 8 of decomposition, or 126 K (24%; +37 K) with graphite, against 86 K. Temperatures outside 50 to 650 °C count as those ends, and without graphite 9 of the 15 precursors didn't decompose below 650 °C. Most of the processes that grew the metal burn the ligands of Ru, Rh or Ir, and none confirms the model's growth from a chloride, or of a silicide or an aluminide. The model also missed our pass mark on published processes for Co, Cu, Ni, Pt, W and four nitrides, with no silicide or aluminide among them. They were listed beforehand, but the model was then changed after runs on closely related cycles, and a few weren't calculated. In rev-vdW-DF2 it grew the metal in 13 of 15 that did (7 if every adsorbate crowds every other, and 4 in RPBE), though two of those were only a Cu precursor's own decomposition. The count stayed at 13 until more of nitrogen's steps were added, which made it 14, but that came after these results had been seen, so the gain is no test. It grew the metal in just 2 of 12 more that had been set aside as poorer tests. It grew a conducting nitride in 2 of 10 that did, and only from 450 °C. Of 28 that gave an oxide, another nitride or nothing, it wrongly grew the conductor in 11 (4 with that crowding), and nothing in 14. With O₂ or O₃ as the only co-reactant, all 12 processes of Co, Cu, Ni and W really gave oxides, but it gave the metal in 7. It was off by a mean 122 K (23% of the absolute temperature; +89 K with its sign) in 11 lowest reported temperatures of growth, most of all on the nitrides, against 79 K for guessing their median. In 11 temperatures of decomposition, many only bounds and none on Cu or Ni, it was off by 264 K (51%; +264 K), or 135 K (26%; +84 K) with graphite, against 66 K. Those figures count as 650 °C the 2 that didn't grow below that, and the 7 that didn't decompose (1 with graphite)."], "members": [{"member": "Ir(C2H4)2(acac)", "note": "No temperature can be given in RPBE. With shared crowding, 473 K. As the precursor lands, a ligand already lets go of much of its hold on the metal, so its binding includes that, and its first barriers aren't those of the whole molecule. Whether a search finds such a form is partly chance, and can make similar precursors' binding differ by over 2 eV. The precursor's carbon has no sink in the model's main runs, so any that stays shuts the face, and limits the growth by assumption. A lack of deposition by the precursor alone, or a window's upper end, is therefore no sign that it's stable. In the other limit, if its carbon can also become graphite with no barrier, which may be too easy, the precursor alone first goes on depositing at 175 °C in rev-vdW-DF2. Only bare C atoms and chains become graphite, so any other fragments can jam the face, and delay that by over 100 K.", "rev-vdW-DF2": 448.0, "r²SCAN+rVV10": 448.0, "optB88-vdW": 448.0}, {"member": "Ir(acac)(CO)2", "note": "With shared crowding, 473 K. The precursor's carbon has no sink in the model's main runs, so any that stays shuts the face, and limits the growth by assumption. A lack of deposition by the precursor alone, or a window's upper end, is therefore no sign that it's stable. In the other limit, if its carbon can also become graphite with no barrier, which may be too easy, the precursor alone first goes on depositing at 175 °C in rev-vdW-DF2. Only bare C atoms and chains become graphite, so any other fragments can jam the face, and delay that by over 100 K.", "rev-vdW-DF2": 448.0, "r²SCAN+rVV10": 448.0, "optB88-vdW": 473.0, "RPBE": 448.0}, {"member": "Ir(acac)3", "note": "No temperature can be given in RPBE. With shared crowding, 498 K. The precursor's carbon has no sink in the model's main runs, so any that stays shuts the face, and limits the growth by assumption. A lack of deposition by the precursor alone, or a window's upper end, is therefore no sign that it's stable. In the other limit, if its carbon can also become graphite with no barrier, which may be too easy, the precursor alone first goes on depositing at 250 °C in rev-vdW-DF2. Only bare C atoms and chains become graphite, so any other fragments can jam the face, and delay that by over 100 K. Near or below the simulated amounts of C*, DFT's layers rebuild the face or react, so their saturation is unsure, and a real face may go on reacting.", "rev-vdW-DF2": 523.0, "r²SCAN+rVV10": 548.0, "optB88-vdW": 523.0}, {"member": "Ir(hfac)(CO)2", "note": "No temperature can be given in rev-vdW-DF2, r²SCAN+rVV10, optB88-vdW and RPBE. The precursor's carbon has no sink in the model's main runs, so any that stays shuts the face, and limits the growth by assumption. A lack of deposition by the precursor alone, or a window's upper end, is therefore no sign that it's stable. In the other limit, if its carbon can also become graphite with no barrier, which may be too easy, the precursor alone still stops up to 650 °C in rev-vdW-DF2. Other residues, or fragments that don't reach bare C, can still shut the face, so that is no sign of stability either."}], "agreement": {"margin": 25.0, "all methods but RPBE": {"on_each_member's_sign": {"agree": 3, "disagree": 0}, "on_each_pair's_order": {"agree": 2, "disagree": 0, "too_close_to_tell": 1}}, "all methods": {"on_each_member's_sign": {"agree": 3, "disagree": 0}, "on_each_pair's_order": {"agree": 2, "disagree": 0, "too_close_to_tell": 1}}, "r²SCAN+rVV10 against rev-vdW-DF2": {"on_each_member's_sign": {"agree": 3, "disagree": 0}, "on_each_pair's_order": {"agree": 2, "disagree": 0, "too_close_to_tell": 1}, "mean_difference": 8.33, "mean_absolute_difference_as_percent_of_the_mean_size": 1.8, "mean_absolute_difference_in_changes_between_members_as_percent_of_their_mean_size": 33.3}, "optB88-vdW against rev-vdW-DF2": {"on_each_member's_sign": {"agree": 3, "disagree": 0}, "on_each_pair's_order": {"agree": 2, "disagree": 0, "too_close_to_tell": 1}, "mean_difference": 8.33, "mean_absolute_difference_as_percent_of_the_mean_size": 1.8, "mean_absolute_difference_in_changes_between_members_as_percent_of_their_mean_size": 33.3}}}, {"quantity": "the width of the film's window of self-limited growth up to 400 °C, in K (25 for each temperature in it)", "methods_and_checks": ["Our own mean-field simulations of thermal ALD on one face of the film, every 25 °C from 50 to 650 °C, with rate constants from plane-wave DFT: rev-vdW-DF2's structures and vibrations, and each functional's single points. Doses are 10 Pa of the precursor for 2 s and 100 Pa of each co-reactant for 10 s. optB88-vdW is close kin to rev-vdW-DF2, and RPBE has no dispersion, which can give a molecule a false barrier to landing. The model has only the film's own surface and buries free carbon only where a quantity says so, so it can miss the decomposition that ends a real window. It assumes that by-products never return, so that an uphill cycle can run, that a dose of Si or B limits itself, and that just one layer of a compound film can react in a cycle, and mixes freely. It also assumes that H and a co-reactant's own species don't crowd the precursor's, though in DFT's layers they do. Many windows rest on that, so a note gives rev-vdW-DF2's value with shared crowding where it differs. Each cycle has its own list of steps, whose choice can change a carbon-bearing precursor's growth hundreds of times, and decide whether there is any. A full layer can jam, since a step's products need their whole size in it, which can give a false lack of growth. Growth can be very sensitive to those sizes: making one residue 7% smaller cut one cycle's a hundredfold, and giving fragments that differ only in H their own sizes, in place of one, moved some onsets by over 200 K, in several functionals alike. Growth counts as the film's where it's near its composition, the precursor doesn't go on depositing with its residues, and no one foreign solid stays favoured, with over one atom a nm² of its foreign elements on the face, through all the doses (in unlimited growth, the precursor's) of the last cycle, or of most of the last ones where they swing. One usually is after some dose, so a real film may be impure. Growth doesn't count as self-limited where a longer dose of the precursor, or of a co-reactant with Al or Zn, was found to raise the deposit steeply, to several layers. All four functionals put every checked deposition from a halide, a carbonyl or RuO4 too far uphill, by about half of its enthalpy's mean size, so a lack of growth, or etching, may be false even where they agree. This model missed our pass mark against published processes (70% of each outcome right, and temperatures within 50 K, better than guessing their median and 75% in order). So did an earlier version, whose cases guided its changes. It ran at its own doses, on flat faces, and is fitted to no case, but wasn't built blind to any. Growth counted, self-limited or not, at any temperature that the paper tried, unless one foreign solid stayed favoured. The figures are rev-vdW-DF2's. Its new cases are too few for a pass. Of 6 processes that grew the metal, it grew it in 3, but all of those are just old cases with one more dose. In 6 that grew an oxide or a nitride, it grew no metal, but nothing else either. For 7 precursors, its temperatures of decomposition were a mean 219 K from the published ones (42% of the absolute temperature; +162 K with its sign), or 120 K (23%; +40 K) if their carbon can become graphite, against 85 K for guessing their median. Many of the published ones are only upper bounds, and one is disputed. On the old cases, which are no test of the changes, it grew the metal in 19 of the 24 that did (RPBE in 4, and rev-vdW-DF2 in 2 if every adsorbate crowds every other), and wrongly in 3 of the 11 that didn't. It was off by 78 K (16%; +58 K) in 18 lowest reported temperatures of growth, against 47 K for guessing, and by 267 K (50%; +255 K) in 8 of decomposition, or 126 K (24%; +37 K) with graphite, against 86 K. Temperatures outside 50 to 650 °C count as those ends, and without graphite 9 of the 15 precursors didn't decompose below 650 °C. Most of the processes that grew the metal burn the ligands of Ru, Rh or Ir, and none confirms the model's growth from a chloride, or of a silicide or an aluminide. The model also missed our pass mark on published processes for Co, Cu, Ni, Pt, W and four nitrides, with no silicide or aluminide among them. They were listed beforehand, but the model was then changed after runs on closely related cycles, and a few weren't calculated. In rev-vdW-DF2 it grew the metal in 13 of 15 that did (7 if every adsorbate crowds every other, and 4 in RPBE), though two of those were only a Cu precursor's own decomposition. The count stayed at 13 until more of nitrogen's steps were added, which made it 14, but that came after these results had been seen, so the gain is no test. It grew the metal in just 2 of 12 more that had been set aside as poorer tests. It grew a conducting nitride in 2 of 10 that did, and only from 450 °C. Of 28 that gave an oxide, another nitride or nothing, it wrongly grew the conductor in 11 (4 with that crowding), and nothing in 14. With O₂ or O₃ as the only co-reactant, all 12 processes of Co, Cu, Ni and W really gave oxides, but it gave the metal in 7. It was off by a mean 122 K (23% of the absolute temperature; +89 K with its sign) in 11 lowest reported temperatures of growth, most of all on the nitrides, against 79 K for guessing their median. In 11 temperatures of decomposition, many only bounds and none on Cu or Ni, it was off by 264 K (51%; +264 K), or 135 K (26%; +84 K) with graphite, against 66 K. Those figures count as 650 °C the 2 that didn't grow below that, and the 7 that didn't decompose (1 with graphite)."], "members": [{"member": "Ir(C2H4)2(acac)", "note": "As the precursor lands, a ligand already lets go of much of its hold on the metal, so its binding includes that, and its first barriers aren't those of the whole molecule. Whether a search finds such a form is partly chance, and can make similar precursors' binding differ by over 2 eV. The precursor's carbon has no sink in the model's main runs, so any that stays shuts the face, and limits the growth by assumption. A lack of deposition by the precursor alone, or a window's upper end, is therefore no sign that it's stable. In the other limit, if its carbon can also become graphite with no barrier, which may be too easy, the precursor alone first goes on depositing at 175 °C in rev-vdW-DF2. Only bare C atoms and chains become graphite, so any other fragments can jam the face, and delay that by over 100 K.", "rev-vdW-DF2": 0.0, "r²SCAN+rVV10": 0.0, "optB88-vdW": 0.0, "RPBE": 0.0}, {"member": "Ir(acac)(CO)2", "note": "The precursor's carbon has no sink in the model's main runs, so any that stays shuts the face, and limits the growth by assumption. A lack of deposition by the precursor alone, or a window's upper end, is therefore no sign that it's stable. In the other limit, if its carbon can also become graphite with no barrier, which may be too easy, the precursor alone first goes on depositing at 175 °C in rev-vdW-DF2. Only bare C atoms and chains become graphite, so any other fragments can jam the face, and delay that by over 100 K.", "rev-vdW-DF2": 0.0, "r²SCAN+rVV10": 0.0, "optB88-vdW": 0.0, "RPBE": 0.0}, {"member": "Ir(acac)3", "note": "The precursor's carbon has no sink in the model's main runs, so any that stays shuts the face, and limits the growth by assumption. A lack of deposition by the precursor alone, or a window's upper end, is therefore no sign that it's stable. In the other limit, if its carbon can also become graphite with no barrier, which may be too easy, the precursor alone first goes on depositing at 250 °C in rev-vdW-DF2. Only bare C atoms and chains become graphite, so any other fragments can jam the face, and delay that by over 100 K. Near or below the simulated amounts of C*, DFT's layers rebuild the face or react, so their saturation is unsure, and a real face may go on reacting.", "rev-vdW-DF2": 0.0, "r²SCAN+rVV10": 0.0, "optB88-vdW": 0.0, "RPBE": 0.0}, {"member": "Ir(hfac)(CO)2", "note": "The precursor's carbon has no sink in the model's main runs, so any that stays shuts the face, and limits the growth by assumption. A lack of deposition by the precursor alone, or a window's upper end, is therefore no sign that it's stable. In the other limit, if its carbon can also become graphite with no barrier, which may be too easy, the precursor alone still stops up to 650 °C in rev-vdW-DF2. Other residues, or fragments that don't reach bare C, can still shut the face, so that is no sign of stability either.", "rev-vdW-DF2": 0.0, "r²SCAN+rVV10": 0.0, "optB88-vdW": 0.0, "RPBE": 0.0}, {"member": "IrF6", "note": "With shared crowding, 0 K. At 350 °C rev-vdW-DF2 favours solid IrF3 after IrF6, by 0.03 eV an atom; and Ir3Si4 after Si2H6, by 1.09 eV an atom. The model keeps such atoms on top, for another dose to remove, so a real film may be less pure, or that solid. Up to 400 °C the film is etched as IrF4 in only some functionals (350 °C in optB88-vdW; 300 to 400 °C in RPBE), so that may be their error.", "rev-vdW-DF2": 125.0, "r²SCAN+rVV10": 75.0, "optB88-vdW": 100.0, "RPBE": 50.0}], "agreement": {"margin": 25.0, "all methods but RPBE": {"on_each_member's_sign": {"agree": 1, "disagree": 0, "too_close_to_tell": 4}, "on_each_pair's_order": {"agree": 4, "disagree": 0, "too_close_to_tell": 6}}, "all methods": {"on_each_member's_sign": {"agree": 1, "disagree": 0, "too_close_to_tell": 4}, "on_each_pair's_order": {"agree": 4, "disagree": 0, "too_close_to_tell": 6}}, "r²SCAN+rVV10 against rev-vdW-DF2": {"on_each_member's_sign": {"agree": 1, "disagree": 0, "too_close_to_tell": 4}, "on_each_pair's_order": {"agree": 4, "disagree": 0, "too_close_to_tell": 6}, "mean_difference": -10.0, "mean_absolute_difference_as_percent_of_the_mean_size": null, "mean_absolute_difference_in_changes_between_members_as_percent_of_their_mean_size": 40.0}, "optB88-vdW against rev-vdW-DF2": {"on_each_member's_sign": {"agree": 1, "disagree": 0, "too_close_to_tell": 4}, "on_each_pair's_order": {"agree": 4, "disagree": 0, "too_close_to_tell": 6}, "mean_difference": -5.0, "mean_absolute_difference_as_percent_of_the_mean_size": null, "mean_absolute_difference_in_changes_between_members_as_percent_of_their_mean_size": 20.0}, "RPBE against rev-vdW-DF2": {"on_each_member's_sign": {"agree": 1, "disagree": 0, "too_close_to_tell": 4}, "on_each_pair's_order": {"agree": 4, "disagree": 0, "too_close_to_tell": 6}, "mean_difference": -15.0, "mean_absolute_difference_as_percent_of_the_mean_size": null, "mean_absolute_difference_in_changes_between_members_as_percent_of_their_mean_size": 60.0}}}]}